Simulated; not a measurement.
{"formula": "Ag4MnGe2S7", "space_group": "Cc", "property": "surface energy and band edges", "of": {"face": "(0 0 1)", "terminations": ["Ag, with S at 0.22 Å beneath it as cut", "Ag, with S at 0.14 Å beneath it as cut"]}, "method": {"name": "r²SCAN on a slab", "program": "dft"}, "notes": ["The cut breaks 10.1 Ag–S (2.50 to 2.66 Å) and 1.7 Mn–S (2.43 Å) bonds per nm², for the two new faces together.", "The slab's two sides differ, so its energy and stress are their means, and any pair of numbers is in the order of the terminations.", "The slab is bare and stoichiometric. A learned potential (PET-OMat) chose its cut.", "The remaining notes are on the crystal's structure and ground state.", "r²SCAN can choose the wrong magnetic order, or give one to a crystal that really has none."], "caution": "Some of these results are doubtful; see the notes after them.", "values": {"mean_surface_energy_J_per_m2": null, "ionisation_energy_eV": null, "electron_affinity_eV": null}, "structure": {"cell": {"a": 17.499, "b": 6.776, "c": 10.463, "beta": 93.29}, "sites": [["Ag", "4a", 0, 0.1222, 0], ["Ag", "4a", 0.0596, 0.3164, 0.3444], ["Ag", "4a", 0.2143, 0.3017, 0.0687], ["Ag", "4a", 0.2771, 0.1676, 0.4489], ["Mn", "4a", 0.4307, 0.1805, 0.1574], ["Ge", "4a", 0.1408, 0.1731, 0.7396], ["Ge", "4a", 0.3533, 0.3265, 0.7943], ["S", "4a", 0.0495, 0.2073, 0.582], ["S", "4a", 0.1042, 0.3332, 0.9072], ["S", "4a", 0.1745, 0.135, 0.2705], ["S", "4a", 0.245, 0.3348, 0.6575], ["S", "4a", 0.3353, 0.1785, 0.9788], ["S", "4a", 0.3846, 0.3615, 0.3368], ["S", "4a", 0.4443, 0.1753, 0.6916]], "relaxed_in": "r²SCAN", "starting_structure": "a guess, made by putting other elements into another crystal's structure, and relaxing or resizing it with learned potentials", "slab": {"atoms": 112, "thickness_A": 20.9, "surface_cell": {"a": 9.38, "b": 13.41, "gamma": 109.6}}}, "ground_state": {"method": "r²SCAN", "program": "dft", "energy_above_hull_meV_per_atom": 1, "magnetic_order": "antiferromagnetic"}, "notes_on_the_results": {"notes": ["As cut, the slab has an electric field inside, from a polar cut or from charge that passes between its sides, and it wasn't relaxed. Another termination of this face needn't have one. Such a field tilts a slab's levels, and makes its energy depend on its thickness. So its figures are unreliable, and none is given as a value.", "The remaining notes are on the crystal's structure and ground state.", "Without a U, the gap in r²SCAN of a compound with moments on an open d shell can be several times too narrow."], "on_the_method": {"known_error": "None applies, since it gives no value."}}, "run_times": {"this_property": ["The learned potential PET-OMat, first guess at the structure, which DFT may not use (56 atoms): 11 s on 4 vCPUs (AMD EPYC).", "The learned potential PET-OMat, screening and relaxations of candidate slabs, 8 runs: from 8 s (at most 96 atoms) to 12 min (at most 173 atoms, 12 faces) on 16 vCPUs (AMD EPYC), summing to 23 min.", "r²SCAN single point, 25 runs (spin-polarised): from 36 s (56 atoms, 12 k-points) to 13 min (56 atoms, 160 k-points) on 16 vCPUs, summing to 1.9 h.", "r²SCAN single point, 8 runs (spin-polarised): from 12 min (168 atoms, 16 k-points, cell with vacuum) to 54 min (168 atoms, 24 k-points, cell with vacuum) on 32 vCPUs, summing to 3.4 h.", "r²SCAN relaxation in a fixed cell, 4 runs (spin-polarised, cell with vacuum): from 2.6 min (56 atoms, 4 k-points, 6 steps) to 5.6 min (112 atoms, 2 k-points, 6 steps) on 16 vCPUs, summing to 17 min.", "r²SCAN single point with band energies, 3 runs (spin-polarised): from 59 s (56 atoms, 8 k-points, bands at 1 k-point) to 16 min (168 atoms, 4 k-points, bands at 14 k-points, cell with vacuum) on 16 vCPUs, summing to 29 min.", "HSE06 single point with band energies (56 atoms, 4 k-points, bands at 1 k-point, spin-polarised): 1.9 min on 32 vCPUs (AMD EPYC).", "HSE06 single point, 2 runs (spin-polarised, cell with vacuum): 6.5 min (112 atoms, 1 k-point) and 11 min (56 atoms, 4 k-points) on 16 vCPUs (Intel Xeon).", "Together these used 164 vCPU-hours.", "These runs were for 10 cuts of its faces together."]}}